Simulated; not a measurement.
{"formula": "Fr3TlF6", "space_group": "P2_1/c", "property": "Bader charges", "method": {"name": "r²SCAN, with Bader's analysis of the density", "program": "our DFT code", "known_error": "In our tests on over 100 crystals, our DFT code's and VASP's mean charges of an element differed by 0.01 e in the median, and by about 0.3 e at most, in perchlorates, where our DFT code's match a calculation with all the electrons."}, "notes": ["A Bader charge is not an oxidation state: in a salt it's usually smaller, and in an alloy it also counts how the atoms share the space.", "Our own script averages the atoms' charges, and gives any maximum of the density on a bond between two like atoms of a non-metal or metalloid to those atoms.", "The values leave out spin–orbit coupling.", "The remaining notes are on the crystal's structure and ground state.", "Rough estimates, from structures that learned potentials relaxed, put some other structures of this formula higher, and DFT didn't calculate them.", "Nearly all the compounds of Fr from which the hull is built are copies of like elements' compounds, so a missing competing phase is likelier than usual.", "The gap of a halide in r²SCAN is typically 25 to 35% too narrow, by our tests.", "With spin–orbit coupling a gap in r²SCAN is usually too narrow, so it needn't be nearer the real one than the gap without."], "values": {"mean_charges_e": {"Fr": 0.94, "Tl": 1.9, "F": -0.79}, "mean_basin_volumes_Å3": {"Fr": 41.5, "Tl": 15.1, "F": 18.0}}, "structure": {"cell": {"a": 7.026, "b": 7.125, "c": 12.071, "beta": 124.7}, "sites": [["Fr", "2a", 0, 0, 0], ["Fr", "4e", 0.2626, 0.0349, 0.7517], ["Tl", "2d", 0.5, 0, 0.5], ["F", "4e", 0.206, 0.0364, 0.2915], ["F", "4e", 0.2961, 0.6805, 0.0403], ["F", "4e", 0.3822, 0.2438, 0.5554]], "relaxed_in": "r²SCAN", "starting_structure": "a guess, made by putting other elements into another crystal's structure, with its cell estimated from like compounds, by learned potentials and a fit to DFT's volumes"}, "ground_state": {"method": "r²SCAN", "program": "our DFT code", "energy_above_hull_meV_per_atom": 0, "magnetic_order": "none"}, "run_times": {"this_property": ["Our DFT code, r²SCAN single point with Bader charges (20 atoms, 90 k-points): 41 s on 16 vCPUs (Intel Xeon)."]}}